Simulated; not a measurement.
{"material": "Cmcm NbB(010) on P-3m1 Mg₃Nb₆O₁₁(01-12)", "family": "metals on semiconductors and insulators", "design": {"substrate": "Mg3Nb6O11", "film": "NbB", "fit": 1}, "method": "One abrupt interface between two stoichiometric slabs in vacuum, at 0 K, with the film strained to the substrate. Indices are on the axes of each space group's standard setting. Each crystal was relaxed beforehand in r²SCAN+rVV10 in VASP. The learned potential PET-MAD ranked its faces and endings, and with D3 chose the arrangement, and but for magnetic metals and some other magnets set the film's thinning and inner displacements and each slab's far face, which DFT holds as they are. r²SCAN+rVV10 in our DFT code (PAW, 480 eV, dipole correction) relaxed up to 6 Å on each side of the interface, and the same atoms of each slab alone, for up to three pairs of endings. The values are those of the pair with the highest work of separation less the cost of its two cuts, which is the potential's less what the bare slabs gain in DFT. Band edges are those of the unstrained bulk crystals in HSE06, plus any spin–orbit shift from r²SCAN in VASP, lined up by the atoms' potentials in each slab's middle, and followed to the interface along any field there.", "check_against_measurements": {"summary": "The barriers were compared with published measurements on 249 pairs, whatever face was measured and with a pair's two barriers related by its measured gap, and were 0.45 eV off for electrons and 0.53 for holes (root mean square), with the largest misses on wide gaps. Their differences between two substrates under one metal beat predicting none, though for electrons only narrowly without the gaps of over 5 eV, but those between two metals on one substrate didn't: they were 0.44 eV off against 0.38, though 70% of those measured at 0.2 eV or more had the right sign. The works were compared with those of 62 pairs, mostly from liquid drops on ceramics or glass and then raised by 28% (the median by which the solid metals' calculated surface energies exceed their liquids' measured surface tensions), and were 0.76 J/m² too high on average, most of all on nitrides, SiC and diamond, and their differences were worse than predicting none (1.04 against 0.54 J/m²). The dipole is unchecked. Where two metals' barriers were calculated to differ by 0.65 eV or more, the measured difference was typically a third of that, so a ranking of metals is the calculation's, and may not hold in real contacts. The 25 electron barriers that were calculated at 0.6 eV or less, with 1.5 eV or more for holes, were 0.5 eV too low on average. About a fifth of the library was added after this comparison: most of its magnets, ordered alloys and semimetals, every crystal of over 24 atoms, and those with Pr, Nd or a noble gas. Eleven electron barriers with those metals, seven of them Cr's, were then 0.77 eV off, or 0.43 without Cr on BN, which was 2.2 eV too low. Three more were stopped unfinished.", "properties": {"electron barrier": {"bar": "missed, with an error in a change of substrate of 0.63 eV, against a bar of 0.40 and 1.31 for predicting no change", "least_change_taken_as_resolved": "0.65 eV"}, "hole barrier": {"bar": "missed, with an error in a change of substrate of 0.80 eV, against a bar of 0.40 and 1.71 for predicting no change", "least_change_taken_as_resolved": "0.8 eV"}}, "failed": {"a barrier's change between two metals on one substrate": "an error of 0.44 eV, against a bar of 0.40 and 0.38 for predicting no change", "work of separation": "an error in a change of 1.04 J/m², against a bar of 0.45 and 0.54 for predicting no change"}}, "known_limit": "Against measurements of liquid metals on crystals with a gap, this method's works of separation did worse than predicting no change. They are those of ideal, clean faces, and can be many times the measured ones, above all on diamond, SiC and nitrides.", "warnings": ["Nothing tests how far the two crystals would react in time, or whether this interface could be grown. Other faces, endings or oxygen contents can give very different values."], "caution": "Some of these results are doubtful; see the notes after them.", "substrate": {"formula": "Mg3Nb6O11", "space_group": "P-3m1", "lattice_lengths_A": [6.031, 6.031, 7.445], "face": "(01-12)", "cells_in_the_ending": 1, "outer_planes_before_relaxing": "O, NbO₂ at 0.5 Å, MgNb₂O₂ at 1.0 Å, MgO at 1.5 Å (the cut goes through a plane of O₂, and leaves it partly filled, with O)", "on_the_relaxed_bare_face": "each element's outermost atom lies at a depth of 0.0 Å for O, 0.9 Å for Nb and 1.4 Å for Mg", "hse06_gap_eV": 1.18, "r2scan_rvv10_gap_without_spin_orbit_coupling_eV": 0.48, "spin_orbit_coupling_included": true, "bare_ionisation_energy_eV": 3.84, "bare_electron_affinity_eV": 2.65}, "film": {"formula": "NbB", "space_group": "Cmcm", "lattice_lengths_A": [3.292, 8.725, 3.164], "face": "(010)", "cells_in_the_ending": 1, "outer_planes_before_relaxing": "Nb, B at 0.8 Å, B at 1.8 Å, Nb at 2.5 Å", "on_the_relaxed_bare_face": "each element's outermost atom lies at a depth of 0.0 Å for Nb and 0.8 Å for B", "note": "The lattice lengths are the unstrained crystal's, and the bare levels the strained film's.", "bare_work_function_eV": 4.41}, "fit": "8 cells of NbB(010) on 1 of Mg₃Nb₆O₁₁(01-12), with [001] along [2-1-10], in 77.4 Å² and 256 atoms; the film is strained by −2.6% and −4.7% in the plane and +2.0% along its normal", "values": {"electron_barrier_eV": 0.43, "hole_barrier_eV": 0.75, "work_of_separation_J_per_m2": 3.32, "shortest_distance_across_A": 2.01, "interface_dipole_eV": 1.32}, "standard_errors": {"electron_barrier_eV": 0.2, "hole_barrier_eV": 0.2, "interface_dipole_eV": 0.2}, "definitions": {"electron_barrier_eV": "The substrate's conduction edge less the Fermi level.", "hole_barrier_eV": "The Fermi level less the substrate's valence edge.", "work_of_separation_J_per_m2": "The energy to part the interface into two relaxed slabs, with the film still strained.", "shortest_distance_across_A": "The shortest distance between an atom of the substrate and one of the film.", "interface_dipole_eV": "How far joining raises the film's levels against the substrate's, from where a common vacuum level puts them.", "standard_errors": "Rough allowances for tied endings, a field in a slab, charge in r²SCAN's bands or a semimetal's gap on the k-mesh. They aren't statistical, and leave out the method's own error."}, "search": ["the learned potential PET-MAD, with D3's dispersion, relaxed 32 placings, and has a work of separation of 3.56 J/m² for this one", "Mg₃Nb₆O₁₁ ends, before relaxing and in one cell of its face, in O, NbO₂ at 0.5 Å, MgNb₂O₂ at 1.0 Å, MgO at 1.5 Å (the cut goes through a plane of O₂, and leaves it partly filled, with O)", "NbB ends, before relaxing and in one cell of its face, in Nb, B at 0.8 Å, B at 1.8 Å, Nb at 2.5 Å"], "other_endings": [], "bonding": "shortest distance across 2.01 Å (Nb–O, the film's atom first); contacts within 1.17 times their covalent radii and 0.7 Å of both atoms' shortest: Nb–O 9.0 per nm² at 2.01–2.27 Å, B–Nb 2.6 per nm² at 2.71–2.77 Å, Nb–Nb 7.8 per nm² at 2.80–3.36 Å", "structure": {"cell_A": [[6.031, 0.0, 0.0], [0.0, 12.828, 0.0], [0.0, 0.0, 50.4]], "symbols": "O Nb O O O O Mg Nb Nb Mg O Nb Nb Mg O O O O Nb O O Nb O O O O Mg Nb Nb Mg O Nb Nb Mg O O O O Nb O O Nb O O O O Mg Nb Nb Mg O Nb Nb Mg O O O O Nb O O Nb O O O O Mg Nb Nb Mg O Nb Nb Mg O O O O Nb O O Nb O O O O Mg Nb Nb Mg O Nb Nb Mg O O O O Nb O O Nb O O O O Mg Nb Nb Mg O Nb Nb Mg O O O O Nb O O Nb O O O O Mg Nb Nb Mg O Nb Nb Mg O O O O Nb O O Nb O O O O Mg Nb Nb Mg O Nb Nb Mg O O O O Nb O Nb B B Nb Nb B B Nb Nb B B Nb Nb B B Nb Nb B B Nb Nb B B Nb Nb B B Nb Nb B B Nb Nb B B Nb Nb B B Nb Nb B B Nb Nb B B Nb Nb B B Nb Nb B B Nb Nb B B Nb Nb B B Nb Nb B B Nb Nb B B Nb Nb B B Nb Nb B B Nb Nb B B Nb Nb B B Nb Nb B B Nb Nb B B Nb", "substrate_atoms": 160, "positions_from_the_learned_potential_A": [[4.23, 0.02, 6.76], [3.43, 1.43, 7.6], [5.87, 7.95, 7.18], [2.78, 7.93, 7.47], [4.62, 2.85, 7.77], [1.88, 2.59, 7.59], [0.03, 6.27, 8.09], [1.24, 9.32, 7.9], [4.45, 9.07, 7.98], [3.07, 4.15, 8.3], [3.0, 10.58, 8.1], [4.8, 11.73, 8.58], [1.49, 11.81, 8.89], [0.26, 2.42, 8.76], [1.62, 5.46, 8.78], [4.42, 5.56, 8.79], [3.1, 0.52, 9.24], [0.12, 0.47, 9.19], [2.97, 6.94, 9.43], [1.4, 8.35, 9.74], [4.49, 8.43, 9.85], [6.01, 9.9, 10.2], [3.02, 3.51, 10.25], [0.04, 3.5, 10.41], [1.43, 11.3, 10.83], [4.6, 11.35, 10.66], [3.03, 1.65, 10.89], [4.41, 4.95, 10.86], [1.64, 4.95, 10.87], [6.0, 12.73, 11.3], [6.02, 6.28, 11.26], [1.61, 7.58, 11.79], [4.39, 7.57, 11.8], [3.08, 10.94, 11.89], [4.62, 1.27, 11.89], [1.4, 1.27, 11.88], [6.01, 9.03, 12.22], [3.02, 9.02, 12.36], [0.0, 2.68, 12.49], [4.52, 4.15, 12.84], [1.51, 4.15, 12.84], [3.02, 5.63, 13.19], [0.0, 12.11, 13.32], [3.02, 12.08, 13.47], [4.43, 7.03, 13.78], [1.6, 7.03, 13.78], [0.0, 10.19, 13.81], [1.4, 0.71, 13.89], [4.63, 0.71, 13.89], [3.02, 8.44, 14.36], [3.02, 2.03, 14.36], [4.63, 3.34, 14.82], [1.4, 3.34, 14.82], [6.03, 6.69, 14.9], [1.6, 9.85, 14.93], [4.43, 9.85, 14.93], [3.02, 4.8, 15.24], [0.0, 4.77, 15.4], [3.02, 11.25, 15.52], [1.51, 12.73, 15.87], [4.52, 12.73, 15.87], [6.03, 1.37, 16.22], [3.02, 7.86, 16.35], [6.03, 7.83, 16.5], [1.41, 2.78, 16.82], [4.62, 2.78, 16.82], [3.02, 5.93, 16.84], [4.41, 9.28, 16.93], [1.62, 9.28, 16.93], [0.0, 4.19, 17.39], [0.0, 10.6, 17.39], [1.62, 11.92, 17.85], [4.41, 11.92, 17.85], [3.02, 2.44, 17.94], [4.62, 5.6, 17.96], [1.41, 5.6, 17.96], [0.0, 0.54, 18.27], [3.02, 0.52, 18.43], [0.0, 7.0, 18.55], [4.52, 8.47, 18.9], [1.51, 8.47, 18.9], [3.02, 9.95, 19.25], [0.0, 3.6, 19.38], [3.02, 3.58, 19.53], [4.43, 11.35, 19.85], [1.6, 11.35, 19.85], [0.0, 1.68, 19.87], [1.4, 5.03, 19.96], [4.63, 5.03, 19.96], [3.02, 12.76, 20.42], [3.02, 6.35, 20.42], [4.63, 7.67, 20.88], [1.4, 7.67, 20.88], [6.03, 11.01, 20.97], [1.6, 1.34, 20.99], [4.43, 1.34, 20.99], [3.02, 9.12, 21.31], [0.0, 9.09, 21.46], [3.02, 2.74, 21.58], [1.51, 4.22, 21.93], [4.52, 4.22, 21.93], [6.03, 5.69, 22.29], [3.02, 12.18, 22.41], [6.03, 12.15, 22.56], [1.41, 7.1, 22.88], [4.62, 7.1, 22.88], [3.02, 10.25, 22.9], [4.41, 0.77, 22.99], [1.62, 0.77, 22.99], [0.0, 8.51, 23.45], [0.0, 2.09, 23.45], [1.62, 3.41, 23.91], [4.41, 3.41, 23.91], [3.02, 6.76, 24.0], [4.62, 9.92, 24.02], [1.41, 9.92, 24.02], [0.0, 4.86, 24.34], [3.02, 4.84, 24.49], [0.0, 11.32, 24.62], [4.52, 12.79, 24.97], [1.51, 12.79, 24.97], [3.02, 1.44, 25.32], [0.04, 7.84, 25.43], [3.05, 7.76, 25.71], [4.43, 2.85, 25.9], [1.62, 2.88, 25.95], [0.12, 5.92, 26.12], [1.44, 9.28, 25.99], [4.65, 9.26, 25.98], [3.11, 4.19, 26.74], [3.01, 10.64, 26.4], [4.57, 11.98, 26.86], [1.38, 12.01, 26.88], [6.01, 2.52, 26.99], [1.71, 5.56, 27.45], [4.57, 5.6, 27.36], [2.87, 0.66, 27.4], [5.96, 0.58, 27.5], [3.14, 7.01, 27.84], [1.61, 8.47, 28.01], [4.64, 8.44, 27.99], [0.04, 9.97, 28.17], [3.38, 3.55, 28.76], [0.11, 3.45, 28.75], [1.34, 11.46, 28.82], [4.57, 11.27, 28.74], [2.17, 1.86, 29.18], [4.68, 5.11, 29.48], [1.77, 5.01, 29.56], [5.81, 12.48, 29.44], [0.23, 6.59, 29.83], [1.82, 8.04, 30.15], [4.66, 8.05, 30.16], [2.97, 11.53, 29.79], [3.59, 0.71, 30.12], [0.56, 1.12, 30.26], [0.22, 9.52, 30.21], [3.22, 9.58, 30.17], [4.93, 2.4, 30.09], [1.86, 3.35, 30.71], [1.85, 9.91, 43.64], [3.36, 8.31, 42.83], [1.86, 8.31, 41.88], [3.37, 9.91, 41.07], [1.86, 8.31, 39.23], [3.37, 6.71, 38.43], [1.86, 9.91, 37.43], [3.36, 8.31, 36.62], [1.85, 9.89, 34.74], [3.34, 8.27, 33.88], [1.82, 8.26, 32.9], [3.32, 6.57, 32.09], [1.85, 6.71, 43.64], [3.36, 5.1, 42.83], [1.86, 5.1, 41.88], [3.37, 6.7, 41.07], [1.86, 5.1, 39.23], [3.37, 3.5, 38.43], [1.86, 6.71, 37.43], [3.36, 5.11, 36.64], [1.84, 6.72, 34.77], [3.36, 5.1, 34.03], [1.85, 5.11, 33.15], [3.34, 3.57, 32.14], [1.85, 3.5, 43.64], [3.36, 1.89, 42.83], [1.86, 1.89, 41.88], [3.37, 3.5, 41.07], [1.86, 1.9, 39.23], [3.37, 0.29, 38.43], [1.86, 3.5, 37.43], [3.37, 1.9, 36.65], [1.86, 3.5, 34.82], [3.39, 1.92, 33.98], [1.89, 1.9, 33.11], [3.42, 0.36, 32.14], [1.85, 0.29, 43.64], [3.36, 11.51, 42.83], [1.86, 11.52, 41.88], [3.37, 0.29, 41.07], [1.86, 11.52, 39.23], [3.37, 9.91, 38.43], [1.86, 0.29, 37.43], [3.37, 11.51, 36.63], [1.87, 0.29, 34.8], [3.37, 11.53, 33.96], [1.87, 11.54, 33.0], [3.34, 9.9, 32.18], [4.87, 9.91, 43.64], [0.35, 8.31, 42.83], [4.87, 8.31, 41.88], [0.35, 9.91, 41.07], [4.87, 8.31, 39.23], [0.35, 6.71, 38.43], [4.87, 9.91, 37.43], [0.35, 8.31, 36.63], [4.87, 9.89, 34.74], [0.33, 8.28, 33.85], [4.85, 8.26, 32.9], [0.31, 6.54, 32.07], [4.87, 6.71, 43.64], [0.35, 5.1, 42.83], [4.87, 5.1, 41.88], [0.35, 6.7, 41.07], [4.87, 5.1, 39.23], [0.35, 3.5, 38.43], [4.87, 6.71, 37.43], [0.35, 5.11, 36.64], [4.86, 6.72, 34.76], [0.34, 5.1, 34.03], [4.86, 5.08, 33.12], [0.38, 3.56, 32.16], [4.87, 3.5, 43.64], [0.35, 1.89, 42.83], [4.87, 1.89, 41.88], [0.35, 3.5, 41.07], [4.87, 1.9, 39.23], [0.35, 0.29, 38.43], [4.87, 3.5, 37.43], [0.35, 1.89, 36.64], [4.88, 3.49, 34.82], [0.36, 1.92, 33.98], [4.89, 1.94, 33.01], [0.42, 0.4, 32.19], [4.87, 0.29, 43.64], [0.35, 11.51, 42.83], [4.87, 11.52, 41.88], [0.35, 0.29, 41.07], [4.87, 11.52, 39.23], [0.35, 9.91, 38.43], [4.87, 0.29, 37.43], [0.35, 11.51, 36.63], [4.89, 0.3, 34.78], [0.36, 11.53, 33.96], [4.88, 11.54, 33.02], [0.32, 9.94, 32.13]], "relaxed_positions_A": [[4.23, 0.02, 6.76], [3.43, 1.43, 7.6], [5.87, 7.95, 7.18], [2.78, 7.93, 7.47], [4.62, 2.85, 7.77], [1.88, 2.59, 7.59], [0.03, 6.27, 8.09], [1.24, 9.32, 7.9], [4.45, 9.07, 7.98], [3.07, 4.15, 8.3], [3.0, 10.58, 8.1], [4.8, 11.73, 8.58], [1.49, 11.81, 8.89], [0.26, 2.42, 8.76], [1.62, 5.46, 8.78], [4.42, 5.56, 8.79], [3.1, 0.52, 9.24], [0.12, 0.47, 9.19], [2.97, 6.94, 9.43], [1.4, 8.35, 9.74], [4.49, 8.43, 9.85], [6.01, 9.9, 10.2], [3.02, 3.51, 10.25], [0.04, 3.5, 10.41], [1.43, 11.3, 10.83], [4.6, 11.35, 10.66], [3.03, 1.65, 10.89], [4.41, 4.95, 10.86], [1.64, 4.95, 10.87], [6.0, 12.73, 11.3], [6.02, 6.28, 11.26], [1.61, 7.58, 11.79], [4.39, 7.57, 11.8], [3.08, 10.94, 11.89], [4.62, 1.27, 11.89], [1.4, 1.27, 11.88], [6.01, 9.03, 12.22], [3.02, 9.02, 12.36], [0.0, 2.68, 12.49], [4.52, 4.15, 12.84], [1.51, 4.15, 12.84], [3.02, 5.63, 13.19], [0.0, 12.11, 13.32], [3.02, 12.08, 13.47], [4.43, 7.03, 13.78], [1.6, 7.03, 13.78], [0.0, 10.19, 13.81], [1.4, 0.71, 13.89], [4.63, 0.71, 13.89], [3.02, 8.44, 14.36], [3.02, 2.03, 14.36], [4.63, 3.34, 14.82], [1.4, 3.34, 14.82], [6.03, 6.69, 14.9], [1.6, 9.85, 14.93], [4.43, 9.85, 14.93], [3.02, 4.8, 15.24], [0.0, 4.77, 15.4], [3.02, 11.25, 15.52], [1.51, 12.73, 15.87], [4.52, 12.73, 15.87], [6.03, 1.37, 16.22], [3.02, 7.86, 16.35], [6.03, 7.83, 16.5], [1.41, 2.78, 16.82], [4.62, 2.78, 16.82], [3.02, 5.93, 16.84], [4.41, 9.28, 16.93], [1.62, 9.28, 16.93], [0.0, 4.19, 17.39], [0.0, 10.6, 17.39], [1.62, 11.92, 17.85], [4.41, 11.92, 17.85], [3.02, 2.44, 17.94], [4.62, 5.6, 17.96], [1.41, 5.6, 17.96], [0.0, 0.54, 18.27], [3.02, 0.52, 18.43], [0.0, 7.0, 18.55], [4.52, 8.47, 18.9], [1.51, 8.47, 18.9], [3.02, 9.95, 19.25], [0.0, 3.6, 19.38], [3.02, 3.58, 19.53], [4.43, 11.35, 19.85], [1.6, 11.35, 19.85], [0.0, 1.68, 19.87], [1.4, 5.03, 19.96], [4.63, 5.03, 19.96], [3.02, 12.76, 20.42], [3.02, 6.35, 20.42], [4.63, 7.67, 20.88], [1.4, 7.67, 20.88], [6.03, 11.01, 20.97], [1.6, 1.34, 20.99], [4.43, 1.34, 20.99], [3.02, 9.12, 21.31], [0.0, 9.09, 21.46], [3.02, 2.74, 21.58], [1.51, 4.22, 21.93], [4.52, 4.22, 21.93], [6.03, 5.69, 22.29], [3.02, 12.18, 22.41], [6.03, 12.15, 22.56], [1.41, 7.1, 22.88], [4.62, 7.1, 22.88], [3.02, 10.25, 22.9], [4.41, 0.77, 22.99], [1.62, 0.77, 22.99], [0.0, 8.51, 23.45], [0.0, 2.09, 23.45], [1.62, 3.41, 23.91], [4.41, 3.41, 23.91], [3.02, 6.76, 24.0], [4.62, 9.92, 24.02], [1.41, 9.92, 24.02], [0.0, 4.86, 24.34], [3.02, 4.84, 24.49], [0.0, 11.32, 24.62], [4.52, 12.79, 24.97], [1.51, 12.79, 24.97], [3.02, 1.44, 25.32], [0.03, 7.85, 25.44], [3.04, 7.75, 25.73], [4.43, 2.85, 25.9], [1.63, 2.87, 25.94], [0.1, 5.94, 26.13], [1.44, 9.29, 26.0], [4.64, 9.27, 26.0], [3.12, 4.2, 26.73], [3.01, 10.64, 26.43], [4.59, 11.95, 26.85], [1.37, 11.99, 26.88], [6.01, 2.5, 26.96], [1.72, 5.56, 27.48], [4.55, 5.6, 27.38], [2.87, 0.63, 27.38], [5.96, 0.58, 27.5], [3.13, 7.01, 27.9], [1.6, 8.5, 28.0], [4.63, 8.46, 27.99], [0.05, 9.96, 28.21], [3.34, 3.52, 28.72], [0.1, 3.47, 28.71], [1.29, 11.5, 28.86], [4.59, 11.27, 28.75], [2.16, 1.83, 29.17], [4.64, 5.11, 29.5], [1.75, 5.01, 29.57], [5.74, 12.62, 29.36], [0.21, 6.58, 29.8], [1.83, 7.99, 30.16], [4.67, 8.05, 30.21], [2.98, 11.49, 29.75], [3.66, 0.69, 30.08], [0.53, 1.16, 30.34], [0.26, 9.45, 30.21], [3.19, 9.56, 30.15], [4.88, 2.45, 29.99], [1.87, 3.31, 30.68], [1.85, 9.83, 43.68], [3.36, 8.22, 42.87], [1.85, 8.22, 41.92], [3.36, 9.83, 41.11], [1.86, 8.23, 39.27], [3.36, 6.62, 38.47], [1.86, 9.83, 37.47], [3.36, 8.23, 36.67], [1.85, 9.82, 34.77], [3.34, 8.22, 33.89], [1.83, 8.2, 32.92], [3.32, 6.52, 32.13], [1.85, 6.62, 43.68], [3.36, 5.02, 42.87], [1.85, 5.02, 41.92], [3.36, 6.62, 41.11], [1.86, 5.02, 39.27], [3.36, 3.42, 38.47], [1.86, 6.62, 37.47], [3.36, 5.03, 36.68], [1.84, 6.64, 34.77], [3.36, 5.01, 34.04], [1.85, 5.03, 33.13], [3.34, 3.5, 32.16], [1.85, 3.42, 43.68], [3.36, 1.81, 42.87], [1.85, 1.81, 41.92], [3.36, 3.41, 41.11], [1.86, 1.81, 39.27], [3.36, 0.21, 38.47], [1.86, 3.42, 37.47], [3.37, 1.81, 36.69], [1.86, 3.42, 34.83], [3.39, 1.81, 33.98], [1.89, 1.82, 33.12], [3.43, 0.27, 32.15], [1.85, 0.21, 43.68], [3.36, 11.43, 42.87], [1.85, 11.43, 41.92], [3.36, 0.21, 41.11], [1.86, 11.43, 39.27], [3.36, 9.83, 38.47], [1.86, 0.21, 37.47], [3.37, 11.43, 36.68], [1.87, 0.2, 34.82], [3.37, 11.45, 33.97], [1.86, 11.46, 33.06], [3.34, 9.84, 32.18], [4.87, 9.83, 43.68], [0.35, 8.22, 42.87], [4.87, 8.22, 41.92], [0.35, 9.83, 41.11], [4.87, 8.23, 39.27], [0.35, 6.62, 38.47], [4.87, 9.83, 37.47], [0.35, 8.23, 36.67], [4.87, 9.82, 34.76], [0.33, 8.2, 33.87], [4.85, 8.18, 32.9], [0.31, 6.48, 32.06], [4.87, 6.62, 43.68], [0.35, 5.02, 42.87], [4.87, 5.02, 41.92], [0.35, 6.62, 41.11], [4.87, 5.02, 39.27], [0.35, 3.42, 38.47], [4.87, 6.62, 37.47], [0.35, 5.02, 36.68], [4.86, 6.64, 34.77], [0.34, 5.02, 34.03], [4.87, 4.99, 33.1], [0.4, 3.47, 32.17], [4.87, 3.42, 43.68], [0.35, 1.81, 42.87], [4.87, 1.81, 41.92], [0.35, 3.41, 41.11], [4.87, 1.81, 39.27], [0.35, 0.21, 38.47], [4.87, 3.42, 37.47], [0.35, 1.81, 36.69], [4.87, 3.41, 34.82], [0.36, 1.82, 34.0], [4.9, 1.86, 33.03], [0.41, 0.3, 32.23], [4.87, 0.21, 43.68], [0.35, 11.43, 42.87], [4.87, 11.43, 41.92], [0.35, 0.21, 41.11], [4.87, 11.43, 39.27], [0.35, 9.83, 38.47], [4.87, 0.21, 37.47], [0.35, 11.43, 36.68], [4.89, 0.21, 34.81], [0.35, 11.44, 33.99], [4.88, 11.47, 33.05], [0.31, 9.85, 32.18]], "largest_force_eV_per_A": 0.108}, "notes_on_the_results": {"warnings": ["Alone, the slab of Mg₃Nb₆O₁₁ has states deep in its gap, as a face that isn't fully reconstructed does. Its bare levels, the dipole and the work may therefore be far from a real surface's, and so may the line-up where the crystals hardly bond.", "The Fermi level has reached r²SCAN's own conduction band, whose carriers hold it back, so the barriers are less sure. The edges are read just behind the relaxed atoms.", "The joined cell has rearranged, moving an atom of Nb in Mg₃Nb₆O₁₁ by 1.4 Å, and another search could end elsewhere.", "The crystals have begun to react or mix, and the values include that. These atoms have lost at least half of their shortest bonds to their own crystal, and are bonded to the other: 1 O of Mg₃Nb₆O₁₁ (from Nb to Nb)."]}, "run_times": ["structure search with the learned potential PET-MAD and D3 (256 atoms): 420 s on 16 vCPUs (Intel Xeon).", "r²SCAN+rVV10 potentials and edges of a bulk crystal in our DFT code (20 atoms): 6 s on 16 vCPUs (AMD EPYC).", "HSE06 band edges of a bulk crystal in our DFT code (20 atoms): 12 s on 16 vCPUs (AMD EPYC).", "r²SCAN+rVV10 relaxation of a slab in our DFT code, 4 runs (96 to 256 atoms): 131 to 4,285 s each on 16 vCPUs (AMD EPYC, Intel Xeon).", "r²SCAN+rVV10 single point of a slab in our DFT code (256 atoms): 753 s on 60 vCPUs (AMD EPYC).", "r²SCAN+rVV10 single point of a slab in our DFT code, 2 runs (96 to 160 atoms): 346 to 358 s each on 16 vCPUs (AMD EPYC, Intel Xeon)."]}